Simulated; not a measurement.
{"formula": "MgRh4Ge6", "space_group": "I-42m", "property": "plasma frequency and Fermi velocity", "method": {"name": "r²SCAN", "program": "The DFT code and BoltzTraP2 26.3.1", "known_error": "In our tests on 28 metals, its plasma frequencies missed the measured ones by 13% in the median and were mostly too high, most of all in the magnets Fe and FeSn, at 1.7 and 2.6 times the measured."}, "notes": ["BoltzTraP2 interpolated the bands from 102 irreducible k-points. The sums over the Fermi surface are at 300 K, without spin–orbit coupling. The plasma frequency is Drude's, unscreened. All electrons are taken to have one mean free path λ, which isn't calculated. Correlations that make electrons heavier are left out."], "values": {"plasma_frequency_eV": 2.98, "rms_fermi_velocity_1e5_m_per_s": 6.59, "resistivity_times_mean_free_path_1e-16_ohm_m2": 37.5, "lowest_plasma_frequency_eV": 1.79, "highest_plasma_frequency_eV": 3.42, "resistivity_times_mean_free_path_along_best_axis_1e-16_ohm_m2": 28.6, "resistivity_times_mean_free_path_along_worst_axis_1e-16_ohm_m2": 98.4}, "structure": {"cell": {"a": 6.438, "c": 9.051}, "sites": [["Mg", "2a", 0, 0, 0], ["Rh", "8i", 0.1895, 0.1895, 0.4193], ["Ge", "4c", 0, 0.5, 0], ["Ge", "8i", 0.1587, 0.1587, 0.7036]], "relaxed_in": "r²SCAN", "starting_structure": "a guess, made by putting other elements into another crystal's structure, and relaxing or resizing it with learned potentials"}, "ground_state": {"method": "r²SCAN", "program": "dft", "energy_above_hull_meV_per_atom": 14, "magnetic_order": "none"}, "notes_on_the_results": {"notes": ["The plasma frequency is 3.42 eV in the ab plane and 1.79 along c, with a root mean square of 2.98. On their own k-mesh, these sums have 0.13 states per eV and atom at the Fermi level.", "The resistivity times λ is 28.6 × 10⁻¹⁶ Ω m² in the ab plane and 98.4 along c, with a harmonic mean of 37.5."]}, "run_times": {"this_property": ["r²SCAN single point with band energies (11 atoms, 6×6×6 k-mesh, bands at 46 k-points): 30 s on 4 vCPUs (AMD EPYC).", "r²SCAN single point with band energies, 2 runs (11 atoms, 6×6×6 k-mesh): 13 s (bands at 102 k-points) and 34 s (bands at 320 k-points) on 16 vCPUs (AMD EPYC).", "BoltzTraP2, band interpolation and Boltzmann transport, 2 runs (11 atoms, 5 bands): 6 s (46 irreducible k-points) and 7 s (102 irreducible k-points) on 4 vCPUs (AMD EPYC).", "Together these used 15 vCPU-minutes."]}}